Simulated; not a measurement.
{"subject": "Diffusion of the Ti interstitial along the Σ5 (210)[001] symmetric tilt boundary of TiN (rock salt)", "series": ["Interstitials diffusing along the Σ5 (210)[001] symmetric tilt boundary of TiN (rock salt), in which the moving element changes", "Diffusion of the Ti interstitial along grain boundaries of TiN (rock salt), in which the boundary changes"], "method": "Plane-wave PAW r²SCAN, at a cutoff of 510 eV, with no spin–orbit coupling, zero-point energy, tunnelling or entropy. The periodic cell has 208 sites and one defect, 8.5 Å from its images. Its size is fixed, as are the atoms at its second boundary, 13.3 Å away. The perfect crystal's cell has 128 sites, and meshes that are about as dense. The perfect crystal's lowest form was also relaxed in r²SCAN in a cell of 432 sites. That changes its lowest energy by -0.22 eV in r²SCAN, and the segregation energies count from there. PBEsol and RPBE take r²SCAN's change. The perfect crystal's barriers are still the smaller cell's. A learned potential proposed the defect's forms and the hops between them, some of several atoms at once, within about 4.5 Å of the boundary. An optimiser of ours then relaxed on r²SCAN's forces the forms that might be lowest, and the forms and saddles of the lowest routes, aiming at 0.03 eV/Å, on 5 k-points and with a Gaussian smearing of 0.25 eV. Those runs had no spin. Hops in which atoms pass from site to site in a ring round the cell were left out. Each relaxed hop was traced from end to end, in steps that move no atom by more than about 1 Å, so a short one may have no points but its ends and its top. No frequencies were calculated. Each energy is a single point on 28 k-points, with a search for lower electronic states, extrapolated from a smearing of 0.15 eV. There the program solves a few k-points and interpolates to the rest, and the search's trials take a coarser mesh. The other methods are such single points on r²SCAN's deciding structures, on 28 k-points, scaled to their own volume of TiN: PBEsol (480 eV, lengths × 0.9931) and RPBE (480 eV, lengths × 1.01). Lengths, charges and moments are r²SCAN's. A route is a chain of hops that carries the defect on without end, at least partly along the named direction, and its migration barrier is its highest point over that defect's lowest form. Of the host's atoms only Ti was sent from site to site, so forms and routes with antisites weren't sought, though any that turned up count. They could raise or lower the barrier. The clean boundary has the crystal's composition, and a strongly bound defect may mean that a real one doesn't. Each migration barrier counts from the lowest state in its own cell, so where the boundary binds the mover it can have a higher one than the crystal and still carry more.", "known_errors": "In random cases without a gap, a second search, twice as hard and on another potential, changed the easiest direction's value by 0.03 eV on average (2% of the mean value), and by over 0.1 eV in 4 of 32, and the other direction's by 0.02 eV on average (1% of the mean value), and by over 0.1 eV in 3 of 32. In tests, mostly of metals' grain boundaries, a new search in a cell of about twice the area changed the easiest direction's value by 0.15 eV on average (8% of the mean value), and by over 0.1 eV in 7 of 12, and the other direction's by 0.13 eV on average (6% of the mean value), and by over 0.1 eV in 3 of 11. One ordered boundary or interface at 0 K isn't a real one, which is more disordered and has many routes. ", "lab_check": "Too few measurements could be compared to pass or fail our migration barriers in conducting compounds. The mean error of r²SCAN was 1.56 eV for 3 loosely measured activation energies of guests in films of TiN (205% of their size, with all of ours too high). Such measurements disagree widely, and a film may have open gaps between its grains.", "clean_boundary": {"method": "r²SCAN", "crystal": "rock salt", "sigma": 5, "disorientation_deg": 36.87, "energy_J_m2": 1.81, "excess_volume_A": 0.96, "work_of_separation_J_m2": 2.73, "roomiest_hole_radius_A": 2.38, "roomiest_hole_radius_in_the_bulk_A": 1.83, "repeat_in_coincidence_cells": 1, "found_by": "A search of 659 trials on interatomic potentials, ranked by the learned PET-MAD, varied the grains' slide, the boundary's number of atoms and its repeat, at the crystal's composition. r²SCAN relaxed the lowest candidates, and this is the lowest of those that ended soundly, or the simplest that ties with it."}, "in_the_perfect_crystal": [{"defect": "the Ti interstitial", "searched": {"PET-MAD": {"starts": 39, "forms": 3, "paths": 180}, "r²SCAN": {"forms": 3, "paths": 6, "further_tops_looked_at": 12}}, "forms": [{"form": "A", "Ti_atom_farthest_off_a_site": {"neighbours_A": {"N": [1.9, 1.9, 1.9, 1.91], "Ti": [2.27, 2.28, 2.28, 2.28]}, "next_atom_beyond_those_A": 3.55, "Voronoi_volume_A3": 7.6, "from_the_nearest_Ti_site_A": 1.82, "Bader_charge_e": 1.38}, "host_atoms_well_off_their_sites": 1, "over_the_lowest_form_eV": {"r²SCAN": 0.0}}, {"form": "B", "Ti_atom_farthest_off_a_site": {"neighbours_A": {"N": [1.92, 1.92, 1.92], "Ti": [1.95]}, "next_atom_beyond_those_A": 2.47, "Voronoi_volume_A3": 9.2, "from_the_nearest_Ti_site_A": 0.98, "Bader_charge_e": 1.12, "moment_muB": 0.16}, "host_atoms_well_off_their_sites": 2, "over_the_lowest_form_eV": {"r²SCAN": 0.07}}], "main_hops": [{"hop": 1, "between_forms": ["A", "B"], "atoms_that_move_A": [["Ti", 0.85]], "Ti_at_the_top": {"neighbours_A": {"N": [1.9, 1.9, 1.91, 2.13], "Ti": [2.09, 2.34, 2.36, 2.36]}, "next_atom_beyond_those_A": 3.25, "Voronoi_volume_A3": 8.2, "Bader_charge_e": 1.27}, "top_over_its_two_ends_eV": {"r²SCAN": [0.16, 0.09]}, "top_over_the_lowest_form_eV": {"r²SCAN": 0.16}}], "lowest_route_in_any_direction": {"hops_in_a_repeat": 4, "repeat_A": 5.98, "highest_hop": 1, "migration_barrier_eV": {"r²SCAN": 0.16, "PBEsol": 0.09, "RPBE": 0.15}}}], "at_the_boundary": [{"defect": "the Ti interstitial", "searched": {"PET-MAD": {"starts": 77, "forms": 12, "paths": 361}, "r²SCAN": {"forms": 4, "paths": 10, "further_tops_looked_at": 13}}, "forms": [{"form": "A", "Ti_atom_farthest_off_a_site": {"height_A": 0.0, "neighbours_A": {"N": [2.23, 2.23, 2.26, 2.26], "Ti": [2.55, 2.55, 2.59, 2.59]}, "next_atom_beyond_those_A": 3.06, "Voronoi_volume_A3": 13.3, "from_the_nearest_Ti_site_A": 2.45, "Bader_charge_e": 0.85}, "host_atoms_well_off_their_sites": 1, "over_the_lowest_form_eV": {"r²SCAN": 0.0}}, {"form": "B", "Ti_atom_farthest_off_a_site": {"height_A": 0.31, "neighbours_A": {"N": [1.93, 2.04]}, "next_atom_beyond_those_A": 2.35, "Voronoi_volume_A3": 14.2, "from_the_nearest_Ti_site_A": 2.47, "Bader_charge_e": 0.95}, "host_atoms_well_off_their_sites": 1, "over_the_lowest_form_eV": {"r²SCAN": 0.3}}, {"form": "C", "Ti_atom_farthest_off_a_site": {"height_A": 0.28, "neighbours_A": {"N": [1.93, 1.96, 2.05, 2.27]}, "next_atom_beyond_those_A": 2.57, "Voronoi_volume_A3": 11.9, "from_the_nearest_Ti_site_A": 2.44, "Bader_charge_e": 1.34}, "host_atoms_well_off_their_sites": 2, "over_the_lowest_form_eV": {"r²SCAN": 1.11}}, {"form": "D", "Ti_atom_farthest_off_a_site": {"height_A": 1.2, "neighbours_A": {"N": [1.85, 2.19, 2.34, 2.42], "Ti": [2.5, 2.52]}, "next_atom_beyond_those_A": 2.59, "Voronoi_volume_A3": 12.3, "from_the_nearest_Ti_site_A": 1.67, "Bader_charge_e": 1.04, "moment_muB": 0.35}, "host_atoms_well_off_their_sites": 4, "over_the_lowest_form_eV": {"r²SCAN": 5.67}}], "main_hops": [{"hop": 1, "between_forms": ["A", "B"], "atoms_that_move_A": [["Ti", 1.15]], "Ti_at_the_top": {"height_A": 0.17, "neighbours_A": {"N": [2.02, 2.11]}, "next_atom_beyond_those_A": 2.52, "Voronoi_volume_A3": 13.8, "Bader_charge_e": 0.9}, "top_over_its_two_ends_eV": {"r²SCAN": [0.4, 0.11]}, "top_over_the_lowest_form_eV": {"r²SCAN": 0.4}}, {"hop": 2, "between_forms": ["A", "A"], "atoms_that_move_A": [["Ti", 3.12], ["Ti", 2.45]], "Ti_at_the_top": {"height_A": 0.27, "neighbours_A": {"N": [1.89, 2.2]}, "next_atom_beyond_those_A": 2.44, "Voronoi_volume_A3": 14.1, "Bader_charge_e": 1.18}, "top_over_its_two_ends_eV": {"r²SCAN": [2.92, 2.92]}, "top_over_the_lowest_form_eV": {"r²SCAN": 2.92}}], "lowest_route_along_[001]": {"hops_in_a_repeat": 4, "repeat_A": {"[001]": 4.23, "[1-20]": 0.0}, "highest_hop": 1, "migration_barrier_eV": {"r²SCAN": 0.4, "PBEsol": 0.39, "RPBE": 0.35}}, "lowest_route_along_[1-20]": {"hops_in_a_repeat": 1, "repeat_A": {"[001]": 2.12, "[1-20]": 4.73}, "highest_hop": 2, "migration_barrier_eV": {"r²SCAN": 2.92, "PBEsol": 3.08, "RPBE": 2.82}}}], "result": {"in the perfect crystal": {"migration_barrier_eV": {"r²SCAN": 0.16, "PBEsol": 0.09, "RPBE": 0.15}}, "along [001]": {"migration_barrier_eV": {"r²SCAN": 0.4, "PBEsol": 0.39, "RPBE": 0.35}}, "along [1-20]": {"migration_barrier_eV": {"r²SCAN": 2.92, "PBEsol": 3.08, "RPBE": 2.82}}, "segregation_energy_eV_negative_if_bound": {"r²SCAN": -8.04, "PBEsol": -8.28, "RPBE": -7.26}, "easiest_top_over_the_lowest_state_in_the_perfect_crystal_eV": {"r²SCAN": -7.63, "PBEsol": -7.89, "RPBE": -6.92}, "easiest_direction_less_the_perfect_crystal_eV": {"r²SCAN": 0.25, "PBEsol": 0.3, "RPBE": 0.19}, "agreement": "The methods agree on the sign. In r²SCAN, PBEsol and RPBE the migration barrier is higher along the boundary. They span 0.11 eV, or 37% of the largest.", "with_the_segregation_energy_counted": {"about": "That difference plus the segregation energy is the change in the activation energy of the flux that this defect carries, while it's dilute and in equilibrium with the perfect crystal. A strongly bound one soon fills its sites, and then gains less. Another defect may carry more.", "easiest_direction_less_the_perfect_crystal_eV": {"r²SCAN": -7.79, "PBEsol": -7.98, "RPBE": -7.07}, "agreement": "The methods agree on the sign. In r²SCAN, PBEsol and RPBE that flux has a lower activation energy along the boundary. They span 0.91 eV, or 11% of the largest."}, "log10_rates": {"about": "The common logarithm of (kT/h) exp(−E/kT), per second, with that migration barrier as E. The prefactor is assumed, and entropies and correlation are left out, so it may be off by a few powers of ten. It's for a defect that is already there.", "at_100_C": {"easiest direction": {"r²SCAN": 7.5, "PBEsol": 7.6, "RPBE": 8.2, "spread": 0.7}, "perfect crystal": {"r²SCAN": 10.7, "PBEsol": 11.7, "RPBE": 10.9, "spread": 1.0}}, "at_400_C": {"easiest direction": {"r²SCAN": 10.2, "PBEsol": 10.2, "RPBE": 10.5, "spread": 0.3}, "perfect crystal": {"r²SCAN": 11.9, "PBEsol": 12.5, "RPBE": 12.0, "spread": 0.6}}}}, "structures": {"of": "the Ti interstitial, at the boundary, relaxed in r²SCAN", "cell_A": [[8.4644, 0.0, 0.0], [0.0, 9.4634, 0.0], [0.0, 0.0, 26.5286]], "boundary_at_z_A": 13.26, "symbols": "N N N N N N N N N N N N N N N N Ti Ti Ti Ti Ti Ti Ti Ti N N N N N N N N N N N N N N N N N N N N N N N N N N N N N N N N N N N N N N N N N N N N N N N N N N N N N N N N N N N N N N N N N N N N N N N N N N N N N N N N N N N N N N N N Ti Ti Ti Ti Ti Ti Ti Ti Ti Ti Ti Ti Ti Ti Ti Ti Ti Ti Ti Ti Ti Ti Ti Ti Ti Ti Ti Ti Ti Ti Ti Ti Ti Ti Ti Ti Ti Ti Ti Ti Ti Ti Ti Ti Ti Ti Ti Ti Ti Ti Ti Ti Ti Ti Ti Ti Ti Ti Ti Ti Ti Ti Ti Ti Ti Ti Ti Ti Ti Ti Ti Ti Ti Ti Ti Ti Ti Ti Ti Ti Ti Ti Ti Ti Ti Ti Ti Ti Ti Ti Ti Ti Ti Ti Ti Ti Ti", "lowest_form_A": [[0.0, 4.19, 0.98], [2.12, 2.37, 1.88], [0.0, 2.37, 24.65], [2.12, 4.19, 25.55], [4.23, 4.19, 0.98], [6.35, 2.37, 1.88], [4.23, 2.37, 24.65], [6.35, 4.19, 25.55], [2.12, 8.93, 0.98], [4.23, 7.1, 1.88], [2.12, 7.1, 24.65], [4.23, 8.93, 25.55], [6.35, 8.93, 0.98], [8.46, 7.1, 1.88], [6.35, 7.1, 24.65], [8.46, 8.93, 25.55], [2.12, 4.11, 1.01], [0.0, 4.11, 25.52], [6.35, 4.11, 1.01], [4.23, 4.11, 25.52], [4.23, 8.84, 1.01], [2.12, 8.84, 25.52], [8.46, 8.84, 1.01], [6.35, 8.84, 25.52], [0.01, 0.47, 2.8], [0.02, 3.32, 3.78], [2.14, 1.42, 4.72], [2.15, 4.26, 5.71], [0.04, 2.36, 6.62], [2.16, 0.47, 7.54], [2.17, 3.31, 8.51], [0.05, 1.4, 9.44], [0.09, 4.28, 10.38], [2.2, 2.36, 11.36], [0.04, 0.47, 12.26], [2.09, 0.54, 14.24], [-0.12, 2.41, 15.07], [2.04, 4.26, 16.08], [2.05, 1.41, 17.04], [-0.06, 3.3, 18.0], [-0.04, 0.48, 18.96], [2.08, 2.36, 19.9], [-0.03, 4.26, 20.81], [-0.02, 1.42, 21.8], [2.1, 3.32, 22.74], [2.1, 0.47, 23.72], [4.24, 0.47, 2.81], [4.25, 3.32, 3.78], [6.37, 1.42, 4.72], [6.38, 4.26, 5.72], [4.27, 2.36, 6.63], [6.39, 0.48, 7.56], [6.4, 3.3, 8.53], [4.3, 1.41, 9.49], [4.3, 4.26, 10.45], [6.46, 2.41, 11.46], [4.26, 0.54, 12.28], [6.3, 0.47, 14.27], [4.14, 2.36, 15.17], [6.25, 4.28, 16.15], [6.29, 1.4, 17.08], [4.17, 3.31, 18.01], [4.19, 0.47, 18.99], [6.31, 2.36, 19.9], [4.2, 4.26, 20.82], [4.21, 1.42, 21.8], [6.33, 3.32, 22.75], [6.34, 0.47, 23.72], [2.13, 5.2, 2.8], [2.13, 8.06, 3.78], [4.26, 6.16, 4.72], [4.26, 8.99, 5.72], [2.15, 7.1, 6.62], [4.27, 5.2, 7.54], [4.28, 8.04, 8.53], [2.17, 6.15, 9.46], [2.16, 9.0, 10.44], [4.29, 7.08, 11.38], [2.17, 5.29, 12.26], [4.17, 5.29, 14.27], [2.05, 7.08, 15.15], [4.18, 9.0, 16.09], [4.17, 6.15, 17.07], [2.06, 8.04, 17.99], [2.07, 5.2, 18.99], [4.19, 7.1, 19.91], [2.08, 8.99, 20.81], [2.09, 6.16, 21.8], [4.21, 8.06, 22.75], [4.22, 5.2, 23.72], [6.36, 5.2, 2.81], [6.36, 8.06, 3.78], [8.49, 6.16, 4.72], [8.49, 8.99, 5.71], [6.38, 7.1, 6.63], [8.51, 5.2, 7.53], [8.51, 8.04, 8.52], [6.4, 6.14, 9.48], [6.39, 8.98, 10.48], [8.51, 7.12, 11.33], [6.42, 5.16, 12.32], [8.39, 5.16, 14.21], [6.29, 7.12, 15.2], [8.41, 8.98, 16.05], [8.41, 6.14, 17.05], [6.3, 8.04, 18.01], [6.3, 5.2, 19.0], [8.43, 7.1, 19.9], [6.32, 8.99, 20.82], [6.32, 6.16, 21.81], [8.45, 8.06, 22.74], [8.45, 5.2, 23.72], [0.0, 2.42, 2.04], [2.13, 0.56, 2.77], [2.13, 3.34, 3.82], [0.02, 1.39, 4.75], [0.03, 4.25, 5.65], [2.15, 2.37, 6.62], [0.04, 0.47, 7.59], [0.05, 3.33, 8.5], [2.17, 1.38, 9.43], [2.2, 4.18, 10.45], [0.15, 2.34, 11.23], [2.14, 0.62, 12.24], [-0.02, 0.63, 14.24], [2.08, 2.32, 15.29], [-0.08, 4.2, 16.05], [-0.07, 1.42, 17.05], [2.05, 3.34, 18.02], [2.07, 0.49, 18.92], [-0.04, 2.37, 19.9], [2.08, 4.25, 20.87], [2.09, 1.39, 21.78], [-0.02, 3.34, 22.71], [-0.01, 0.56, 23.76], [2.11, 2.42, 24.48], [4.24, 2.42, 2.04], [6.36, 0.56, 2.77], [6.36, 3.34, 3.82], [4.26, 1.38, 4.75], [4.26, 4.25, 5.66], [6.38, 2.37, 6.62], [4.28, 0.49, 7.61], [4.29, 3.34, 8.51], [6.42, 1.42, 9.48], [6.42, 4.2, 10.48], [4.27, 2.32, 11.24], [6.36, 0.63, 12.29], [4.2, 0.62, 14.28], [6.2, 2.34, 15.3], [4.15, 4.18, 16.08], [4.17, 1.38, 17.1], [6.3, 3.33, 18.03], [6.31, 0.47, 18.94], [4.19, 2.37, 19.9], [6.32, 4.25, 20.88], [6.32, 1.39, 21.78], [4.21, 3.34, 22.71], [4.22, 0.56, 23.76], [6.34, 2.42, 24.48], [2.12, 7.15, 2.04], [4.24, 5.3, 2.77], [4.25, 8.07, 3.82], [2.14, 6.12, 4.74], [2.15, 8.98, 5.66], [4.27, 7.1, 6.62], [2.16, 5.22, 7.59], [2.16, 8.07, 8.5], [4.29, 6.12, 9.44], [4.29, 8.9, 10.5], [2.17, 7.06, 11.2], [4.24, 5.34, 12.25], [2.11, 5.34, 14.28], [4.17, 7.06, 15.33], [2.06, 8.9, 16.03], [2.05, 6.12, 17.09], [4.18, 8.07, 18.02], [4.18, 5.22, 18.94], [2.08, 7.1, 19.9], [4.2, 8.98, 20.87], [4.2, 6.12, 21.79], [2.1, 8.08, 22.71], [2.1, 5.3, 23.76], [4.23, 7.15, 24.49], [6.35, 7.15, 2.04], [8.47, 5.3, 2.77], [8.48, 8.07, 3.82], [6.37, 6.12, 4.74], [6.37, 8.98, 5.66], [8.5, 7.1, 6.61], [6.39, 5.22, 7.6], [6.39, 8.07, 8.52], [8.51, 6.15, 9.4], [8.5, 8.94, 10.49], [6.41, 7.01, 11.24], [8.61, 5.36, 12.17], [6.2, 5.36, 14.36], [8.4, 7.01, 15.29], [6.31, 8.94, 16.04], [6.29, 6.15, 17.12], [8.42, 8.07, 18.01], [8.42, 5.22, 18.93], [6.31, 7.1, 19.92], [8.44, 8.98, 20.87], [8.44, 6.12, 21.78], [6.33, 8.08, 22.71], [6.34, 5.3, 23.76], [8.46, 7.15, 24.49], [-1.06, 3.39, 13.26]], "top_of_the_easiest_route_A": [[0.0, 4.19, 0.98], [2.12, 2.37, 1.88], [0.0, 2.37, 24.65], [2.12, 4.19, 25.55], [4.23, 4.19, 0.98], [6.35, 2.37, 1.88], [4.23, 2.37, 24.65], [6.35, 4.19, 25.55], [2.12, 8.93, 0.98], [4.23, 7.1, 1.88], [2.12, 7.1, 24.65], [4.23, 8.93, 25.55], [6.35, 8.93, 0.98], [8.46, 7.1, 1.88], [6.35, 7.1, 24.65], [8.46, 8.93, 25.55], [2.12, 4.11, 1.01], [0.0, 4.11, 25.52], [6.35, 4.11, 1.01], [4.23, 4.11, 25.52], [4.23, 8.84, 1.01], [2.12, 8.84, 25.52], [8.46, 8.84, 1.01], [6.35, 8.84, 25.52], [0.01, 0.45, 2.8], [0.01, 3.29, 3.78], [2.13, 1.38, 4.72], [2.14, 4.2, 5.71], [0.02, 2.29, 6.62], [2.14, 0.39, 7.54], [2.15, 3.21, 8.52], [0.03, 1.3, 9.45], [0.07, 4.16, 10.39], [2.17, 2.25, 11.36], [0.05, 0.33, 12.28], [2.1, 0.69, 14.25], [-0.1, 2.53, 15.1], [2.06, 4.38, 16.09], [2.07, 1.51, 17.05], [-0.04, 3.4, 18.01], [-0.03, 0.56, 18.98], [2.09, 2.43, 19.91], [-0.02, 4.32, 20.82], [-0.02, 1.47, 21.8], [2.1, 3.36, 22.75], [2.11, 0.49, 23.73], [4.24, 0.45, 2.81], [4.24, 3.29, 3.78], [6.36, 1.38, 4.72], [6.37, 4.2, 5.71], [4.26, 2.29, 6.62], [6.38, 0.39, 7.55], [6.38, 3.21, 8.52], [4.27, 1.3, 9.48], [4.28, 4.14, 10.44], [6.4, 2.21, 11.36], [4.25, 0.39, 12.29], [6.34, 0.85, 14.19], [4.15, 2.5, 15.24], [6.29, 4.41, 16.16], [6.31, 1.49, 17.12], [4.18, 3.4, 18.04], [4.2, 0.55, 19.0], [6.32, 2.43, 19.92], [4.21, 4.32, 20.82], [4.21, 1.47, 21.81], [6.34, 3.36, 22.75], [6.34, 0.49, 23.73], [2.12, 5.18, 2.8], [2.13, 8.02, 3.78], [4.25, 6.11, 4.72], [4.25, 8.93, 5.72], [2.14, 7.03, 6.62], [4.26, 5.12, 7.54], [4.26, 7.94, 8.53], [2.15, 6.04, 9.46], [2.15, 8.88, 10.44], [4.27, 6.95, 11.37], [2.16, 5.16, 12.3], [4.2, 5.4, 14.29], [2.09, 7.21, 15.15], [4.2, 9.12, 16.05], [4.19, 6.26, 17.07], [2.08, 8.14, 18.0], [2.08, 5.29, 18.99], [4.21, 7.17, 19.91], [2.09, 9.05, 20.82], [2.1, 6.2, 21.8], [4.22, 8.09, 22.75], [4.22, 5.22, 23.73], [6.36, 5.18, 2.8], [6.36, 8.02, 3.78], [8.48, 6.11, 4.72], [8.48, 8.93, 5.71], [6.37, 7.03, 6.62], [8.49, 5.12, 7.54], [8.49, 7.94, 8.52], [6.38, 6.03, 9.48], [6.38, 8.85, 10.44], [8.5, 6.97, 11.34], [6.41, 4.99, 12.34], [8.45, 5.38, 14.26], [6.32, 7.23, 15.17], [8.43, 9.12, 16.03], [8.43, 6.25, 17.06], [6.32, 8.15, 18.0], [6.32, 5.29, 19.0], [8.44, 7.17, 19.9], [6.33, 9.05, 20.83], [6.33, 6.21, 21.8], [8.45, 8.09, 22.75], [8.46, 5.22, 23.73], [0.0, 2.41, 2.04], [2.12, 0.55, 2.76], [2.13, 3.31, 3.81], [0.01, 1.34, 4.75], [0.02, 4.19, 5.66], [2.14, 2.3, 6.62], [0.02, 0.39, 7.59], [0.03, 3.24, 8.5], [2.15, 1.28, 9.43], [2.17, 4.08, 10.46], [0.12, 2.24, 11.24], [2.15, 0.52, 12.25], [0.0, 0.76, 14.23], [2.09, 2.44, 15.32], [-0.04, 4.29, 16.05], [-0.06, 1.5, 17.06], [2.07, 3.43, 18.02], [2.08, 0.57, 18.93], [-0.02, 2.43, 19.91], [2.09, 4.31, 20.87], [2.1, 1.43, 21.79], [-0.01, 3.38, 22.71], [-0.01, 0.57, 23.76], [2.11, 2.43, 24.48], [4.24, 2.41, 2.04], [6.36, 0.55, 2.76], [6.36, 3.31, 3.81], [4.25, 1.34, 4.75], [4.25, 4.19, 5.66], [6.37, 2.3, 6.62], [4.26, 0.4, 7.6], [4.27, 3.24, 8.5], [6.38, 1.3, 9.47], [6.39, 4.09, 10.45], [4.23, 2.22, 11.23], [6.35, 0.44, 12.23], [4.22, 0.79, 14.27], [6.19, 2.51, 15.42], [4.15, 4.32, 16.11], [4.18, 1.48, 17.12], [6.32, 3.44, 18.06], [6.32, 0.56, 18.95], [4.2, 2.44, 19.92], [6.33, 4.31, 20.88], [6.33, 1.44, 21.79], [4.22, 3.38, 22.72], [4.22, 0.57, 23.76], [6.34, 2.43, 24.48], [2.12, 7.14, 2.04], [4.24, 5.29, 2.76], [4.24, 8.04, 3.82], [2.13, 6.07, 4.74], [2.14, 8.92, 5.66], [4.26, 7.03, 6.62], [2.14, 5.14, 7.59], [2.15, 7.98, 8.5], [4.27, 6.01, 9.45], [4.26, 8.79, 10.5], [2.16, 6.94, 11.2], [4.22, 5.21, 12.29], [2.11, 5.45, 14.3], [4.21, 7.17, 15.32], [2.08, 9.02, 16.03], [2.08, 6.24, 17.1], [4.2, 8.17, 18.01], [4.2, 5.31, 18.95], [2.09, 7.17, 19.91], [4.21, 9.04, 20.87], [4.21, 6.17, 21.8], [2.1, 8.11, 22.71], [2.11, 5.31, 23.76], [4.23, 7.16, 24.48], [6.35, 7.14, 2.04], [8.47, 5.28, 2.76], [8.48, 8.04, 3.82], [6.36, 6.07, 4.74], [6.37, 8.92, 5.66], [8.49, 7.03, 6.61], [6.38, 5.13, 7.6], [6.38, 7.97, 8.52], [8.5, 6.02, 9.43], [8.5, 8.83, 10.5], [6.39, 6.88, 11.25], [8.58, 5.23, 12.25], [6.28, 5.44, 14.34], [8.41, 7.15, 15.3], [6.33, 9.06, 16.04], [6.31, 6.25, 17.11], [8.44, 8.18, 18.0], [8.43, 5.31, 18.94], [6.32, 7.17, 19.92], [8.44, 9.03, 20.87], [8.45, 6.17, 21.79], [6.34, 8.11, 22.71], [6.34, 5.31, 23.76], [8.46, 7.16, 24.48], [-1.51, 3.09, 13.09]]}, "run_times": ["search for forms and paths on the learned potential PET-MAD (209 atoms): 9,970 s on 16 vCPUs (AMD EPYC).", "r²SCAN relaxations of forms, paths and saddles in the DFT code, 15 runs (209 atoms): 25 to 242 s each on one H100.", "force constants on the learned potential PET-MAD, from which DFT's optimiser starts, 11 runs (209 atoms): 49 to 141 s each on 8 vCPUs (AMD EPYC, Intel Xeon).", "search for forms and paths on the learned potential PET-MAD, 24 runs (129 to 209 atoms): 2 to 2,680 s each on 8 vCPUs (AMD EPYC, Intel Xeon).", "r²SCAN single point, with a search for lower electronic states, in the DFT code, 12 runs (129 to 433 atoms): 37 to 153 s each on one H100.", "PBEsol stresses of the perfect crystal, for its lattice, in the DFT code (2 atoms): 5 s on 16 vCPUs (AMD EPYC).", "PBEsol single point, with a search for lower electronic states, in the DFT code, 5 runs (129 to 209 atoms): 23 to 44 s each on one H100.", "RPBE stresses of the perfect crystal, for its lattice, in the DFT code (2 atoms): 5 s on 16 vCPUs (AMD EPYC).", "RPBE single point, with a search for lower electronic states, in the DFT code, 5 runs (129 to 209 atoms): 22 to 42 s each on one H100.", "r²SCAN single point, with a search for lower electronic states, in the DFT code, 2 runs (128 to 208 atoms): 316 to 851 s each on 16 vCPUs (AMD EPYC).", "PBEsol single point, with a search for lower electronic states, in the DFT code, 2 runs (128 to 208 atoms): 151 to 520 s each on 16 vCPUs (AMD EPYC).", "RPBE single point, with a search for lower electronic states, in the DFT code, 2 runs (128 to 208 atoms): 141 to 496 s each on 16 vCPUs (AMD EPYC).", "r²SCAN relaxations of forms, paths and saddles in the DFT code, 17 runs (129 atoms): 213 to 5,205 s each on 8 vCPUs (AMD EPYC, AMD EPYC 9755).", "r²SCAN relaxation (129 atoms): 220 s on 8 vCPUs (AMD EPYC 9755).", "r²SCAN relaxation (433 atoms): 22 s on one H100."]}